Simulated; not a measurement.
{"formula": "Ca2Bi3", "space_group": "Pnna", "property": "orbital make-up of the electronic states", "method": {"name": "r²SCAN+rVV10, with Löwdin's projections of the states", "program": "our DFT code", "known_error": "In our tests on 61 crystals, our DFT code and VASP agreed within 0.05 eV on a centre and 1 point on a share nine times in ten, but another choice of orbitals often changes a share by 10 to 60% of itself, and typically moves a centre by 0.1 eV, or by 0.3 for an early metal's d and 0.7 for a metal's p."}, "notes": ["Our DFT code projects the states on free atoms' orbitals, made orthogonal by Löwdin's method, and our own script averages over energy, so counts and shares are approximate.", "A shell's centre is the mean energy of the middle 80% of its filled states, over all its element's atoms, and its marks are the means around their 10% and 90% points. Its count includes its share of the bonds, so a formally empty shell has one too.", "Energies are from the Fermi level, and states are counted down to −17 eV. A shell may have gaps between its marks, so its centre is a mean and needn't be a level. Weight in a distant band can pull a mark far out, and the centre too.", "Densities of states are of both spins, and are converged to about 5%, except beside narrow peaks and in dips. Those at the Fermi level are averaged over about 0.1 eV, so beside a steep edge they take in its tail.", "The rest of the states lies in shells that aren't named, such as most elements' outer s, or in no orbital, as between the atoms. Most metals' empty p shells aren't projected on, so their neighbours' counts and shares take in part of that weight.", "The empty d shell of Ca is projected on for the shares, and not for the counts.", "The d shell of Ca is wide enough to take in part of the neighbours' states, so its weight at the Fermi level can be too high.", "These states are calculated without spin–orbit coupling, which would split Bi 6p."], "values": {"filled_shells": {"Bi 6s": {"electrons_per_atom": 1.9, "centre_eV": -10.78, "lower_mark_eV": -12.2, "upper_mark_eV": -7.2}, "Bi 6p": {"electrons_per_atom": 3.9, "centre_eV": -2.35, "lower_mark_eV": -4.9, "upper_mark_eV": -0.7}}, "states_at_the_fermi_level_per_eV_per_atom": 0.25, "mean_states_per_eV_per_atom_in_ranges_from_the_fermi_level": {"−1.5 to 0 eV": 0.55, "−0.3 to 0 eV": 0.23, "0 to 0.3 eV": 0.25, "0 to 1.5 eV": 0.32}, "shares_at_the_fermi_level_percent": {"Bi 6p": 71, "Ca 3d": 18, "Bi 6s": 6, "the rest": 5}, "states_at_the_fermi_level_per_eV_per_atom_of_its_element": {"Ca 3d": 0.11, "Bi 6s": 0.025, "Bi 6p": 0.29}}, "structure": {"cell": {"a": 14.968, "b": 6.637, "c": 6.411}, "sites": [["Ca", "4c", 0.25, 0, 0.0639], ["Ca", "4d", 0.5009, 0.25, 0.25], ["Bi", "4d", 0.0702, 0.25, 0.25], ["Bi", "8e", 0.1518, 0.5686, 0.9195]], "relaxed_in": "r²SCAN+rVV10", "starting_structure": "a guess, made by putting other elements into another crystal's structure, and relaxing or resizing it with learned potentials"}, "ground_state": {"method": "r²SCAN+rVV10", "program": "our DFT code", "energy_above_hull_meV_per_atom": 8, "magnetic_order": "none"}, "notes_on_the_results": {"notes": ["Within 1.5 eV of the Fermi level the density of states, per eV and atom and averaged over about 0.1 eV, is highest (0.77) at −1.05 eV. Within 1.5 eV of the Fermi level it is lowest (0.15) at +0.80 eV."]}, "run_times": {"this_property": ["Our DFT code, r²SCAN+rVV10 single point with density of states, 2 runs (20 atoms, 108 k-points, 500-point k-mesh for the density of states): 99 s to 1.8 min each on 16 vCPUs (AMD EPYC).", "Of these, the runs added for the analysis of the shells (methods run: r²SCAN+rVV10) used 26 vCPU-minutes.", "Of these, the runs added for the analysis of the Fermi level (methods run: r²SCAN+rVV10) used 29 vCPU-minutes.", "A calculation may also rest on runs that weren't added for it."]}}